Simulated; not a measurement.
{"series": "Solutes and the host's own atoms diffusing along the Σ3 (112)[1-10] symmetric tilt boundary of Cu (fcc)", "what_changes": "the moving element", "about": "These values are gathered from the members' own records, and the series may have further members that aren't given here. A pair of members is compared in the methods that have both. The methods disagree on it if two put it in opposite orders, each by more than any stated margin, and it's otherwise too close to tell if one is within that margin. Signs are counted likewise. A percentage is null where the mean size is within the margin. Agreement between methods doesn't show that they're right.", "quantities": [{"quantity": "activation energy in the easiest direction, in eV", "methods_and_checks": [{"for": ["H", "Li", "Be", "B", "C", "N", "O", "F", "Mg", "Al", "Si", "P", "S", "Cl", "Ti", "V", "Ni", "Cu's own atoms", "Zn", "Zr", "Nb", "Mo", "Ru", "Rh", "Pd", "Ag", "In", "Ta", "W", "Re", "Ir", "Pt", "Au", "Bi"], "about": "r²SCAN forms and saddles in the DFT code, from a learned potential's search, with the other methods as single points on those structures, scaled to their own lattices. They're at 0 K, with one defect in a small periodic cell. Each activation energy counts from the lowest state in its own cell, so a boundary that binds the mover can have a higher one than the crystal and still carry more. H, B, C, N and O were made to travel only as interstitials. This sort missed its lab check, of activation energies in metals. Differences between guests in one metal were off by 0.41 eV, or 148% of their measured size. Differences between metals' self-diffusion were off by 0.50 eV, or 54% of their measured size. Most guests' measurements are of the triple product, which includes segregation, and were compared with the route's top over the guest in the perfect crystal. The median of three of our higher-energy boundaries stood for a polycrystal. Each was taken in its easiest direction, though a real polycrystal needs the harder ones too."}, {"for": ["Cr", "Mn", "Fe", "Co"], "about": "r²SCAN forms and saddles in the DFT code, from a learned potential's search, with the other methods as single points on those structures, scaled to their own lattices. They're at 0 K, with one defect in a small periodic cell. Each activation energy counts from the lowest state in its own cell, so a boundary that binds the mover can have a higher one than the crystal and still carry more. H, B, C, N and O were made to travel only as interstitials. This sort missed its lab check, of activation energies in metals. Differences between guests in one metal were off by 0.41 eV, or 148% of their measured size. Differences between metals' self-diffusion were off by 0.50 eV, or 54% of their measured size. Most guests' measurements are of the triple product, which includes segregation, and were compared with the route's top over the guest in the perfect crystal. The median of three of our higher-energy boundaries stood for a polycrystal. Each was taken in its easiest direction, though a real polycrystal needs the harder ones too."}], "members": [{"member": "H", "r²SCAN": 0.18, "PBEsol": 0.18, "RPBE": 0.16}, {"member": "Li", "note": "For Li in place of Cu, with one Cu vacancy, at the boundary: in this narrow cell it can travel through its periodic image, by a closed row of displaced atoms or by leaving a part of itself behind, which is no lone defect's route. Such forms, and the hops whose proposed paths do so, were set aside. For Li as an interstitial, or on a site beside an interstitial Cu atom, at the boundary: at its highest point in either direction the two sides have sheared by 0.5 Å, which one defect couldn't do to a wide boundary, so that barrier may depend on the cell's width.", "r²SCAN": 1.24, "PBEsol": 1.36, "RPBE": 1.05}, {"member": "Be", "note": "For Be as an interstitial, or on a site beside an interstitial Cu atom, at the boundary: in this narrow cell it can travel through its periodic image, by a closed row of displaced atoms or by leaving a part of itself behind, which is no lone defect's route. Such forms, and the hops whose proposed paths do so, were set aside. For Be as an interstitial, or on a site beside an interstitial Cu atom, at the boundary: at its highest point along [1-10] the two sides have sheared by 0.7 Å, which one defect couldn't do to a wide boundary, so that barrier may depend on the cell's width.", "r²SCAN": 1.13, "PBEsol": 1.14, "RPBE": 0.94}, {"member": "B", "note": "For B as an interstitial, at the boundary: in this narrow cell it can travel through its periodic image, by a closed row of displaced atoms or by leaving a part of itself behind, which is no lone defect's route. Such forms, and the hops whose proposed paths do so, were set aside. ", "r²SCAN": 0.65, "PBEsol": 0.67, "RPBE": 0.6}, {"member": "C", "note": "For C as an interstitial, at the boundary: in this narrow cell it can travel through its periodic image, by a closed row of displaced atoms or by leaving a part of itself behind, which is no lone defect's route. Such forms, and the hops whose proposed paths do so, were set aside. ", "r²SCAN": 0.55, "PBEsol": 0.6, "RPBE": 0.49}, {"member": "N", "r²SCAN": 0.34, "PBEsol": 0.34, "RPBE": 0.32}, {"member": "O", "note": "For O as an interstitial, at the boundary: in this narrow cell it can travel through its periodic image, by a closed row of displaced atoms or by leaving a part of itself behind, which is no lone defect's route. Such forms, and the hops whose proposed paths do so, were set aside. ", "r²SCAN": 0.31, "PBEsol": 0.29, "RPBE": 0.27}, {"member": "F", "r²SCAN": 0.19, "PBEsol": 0.21, "RPBE": 0.2}, {"member": "Mg", "r²SCAN": 1.14, "PBEsol": 1.22, "RPBE": 0.97}, {"member": "Al", "r²SCAN": 1.3, "PBEsol": 1.36, "RPBE": 1.08}, {"member": "Si", "r²SCAN": 1.28, "PBEsol": 1.34, "RPBE": 1.12}, {"member": "P", "note": "For P in place of Cu, with one Cu vacancy, at the boundary: in this narrow cell it can travel through its periodic image, by a closed row of displaced atoms or by leaving a part of itself behind, which is no lone defect's route. Such forms, and the hops whose proposed paths do so, were set aside. For P as an interstitial, or on a site beside an interstitial Cu atom, at the boundary: in its lowest form the two sides have sheared by 0.5 Å, which one defect couldn't do to a wide boundary, so its energy depends on the cell's coverage.", "r²SCAN": 1.09, "PBEsol": 1.17, "RPBE": 0.88}, {"member": "S", "note": "For S in place of Cu, with one Cu vacancy, at the boundary: in this narrow cell it can travel through its periodic image, by a closed row of displaced atoms or by leaving a part of itself behind, which is no lone defect's route. Such forms, and the hops whose proposed paths do so, were set aside. ", "r²SCAN": 0.91, "PBEsol": 0.91, "RPBE": 0.71}, {"member": "Cl", "note": "For Cl on a site, at the boundary: in its lowest form the two sides have sheared by 0.5 Å, which one defect couldn't do to a wide boundary, so its energy depends on the cell's coverage. For Cl in place of Cu, with one Cu vacancy, at the boundary: its highest hop along [1-10] moves 5 atoms at once, by 7.0 Å in all, in a cell only 8.0 Å wide, so its barrier may depend on that width. For Cl as an interstitial, or on a site beside an interstitial Cu atom, at the boundary: at its highest point in either direction the two sides have sheared by 0.6 Å, which one defect couldn't do to a wide boundary, so that barrier may depend on the cell's width.", "r²SCAN": 1.03, "PBEsol": 1.03, "RPBE": 0.87}, {"member": "Ti", "r²SCAN": 1.32, "PBEsol": 1.41, "RPBE": 1.13}, {"member": "V", "r²SCAN": 1.4, "PBEsol": 1.47, "RPBE": 1.19}, {"member": "Cr", "r²SCAN": 1.34, "PBEsol": 1.6, "RPBE": 1.23}, {"member": "Mn", "r²SCAN": 1.34, "PBEsol": 1.42, "RPBE": 1.14}, {"member": "Fe", "note": "For Fe as an interstitial, or on a site beside an interstitial Cu atom, at the boundary: in its lowest form the two sides have sheared by 0.6 Å, which one defect couldn't do to a wide boundary, so its energy depends on the cell's coverage.", "r²SCAN": 1.3, "PBEsol": 1.37, "RPBE": 1.09}, {"member": "Co", "r²SCAN": 1.29, "PBEsol": 1.47, "RPBE": 1.14}, {"member": "Ni", "r²SCAN": 1.4, "PBEsol": 1.49, "RPBE": 1.21}, {"member": "Cu's own atoms", "r²SCAN": 1.16, "PBEsol": 1.26, "RPBE": 0.99}, {"member": "Zn", "r²SCAN": 1.23, "PBEsol": 1.3, "RPBE": 1.03}, {"member": "Zr", "note": "For Zr in place of Cu, with one Cu vacancy, at the boundary: in this narrow cell it can travel through its periodic image, by a closed row of displaced atoms or by leaving a part of itself behind, which is no lone defect's route. Such forms, and the hops whose proposed paths do so, were set aside. ", "r²SCAN": 1.12, "PBEsol": 1.19, "RPBE": 0.97}, {"member": "Nb", "note": "For Nb in place of Cu, with one Cu vacancy, at the boundary: in this narrow cell it can travel through its periodic image, by a closed row of displaced atoms or by leaving a part of itself behind, which is no lone defect's route. Such forms, and the hops whose proposed paths do so, were set aside. ", "r²SCAN": 1.39, "PBEsol": 1.45, "RPBE": 1.16}, {"member": "Mo", "note": "For Mo in place of Cu, with one Cu vacancy, at the boundary: in this narrow cell it can travel through its periodic image, by a closed row of displaced atoms or by leaving a part of itself behind, which is no lone defect's route. Such forms, and the hops whose proposed paths do so, were set aside. ", "r²SCAN": 1.4, "PBEsol": 1.5, "RPBE": 1.26}, {"member": "Ru", "r²SCAN": 1.48, "PBEsol": 1.56, "RPBE": 1.27}, {"member": "Rh", "r²SCAN": 1.44, "PBEsol": 1.54, "RPBE": 1.25}, {"member": "Pd", "note": "For Pd as an interstitial, or on a site beside an interstitial Cu atom, at the boundary: in its lowest form the two sides have sheared by 0.6 Å, which one defect couldn't do to a wide boundary, so its energy depends on the cell's coverage.", "r²SCAN": 1.35, "PBEsol": 1.45, "RPBE": 1.15}, {"member": "Ag", "r²SCAN": 1.25, "PBEsol": 1.42, "RPBE": 1.07}, {"member": "In", "note": "For In as an interstitial, or on a site beside an interstitial Cu atom, at the boundary: in this narrow cell it can travel through its periodic image, by a closed row of displaced atoms or by leaving a part of itself behind, which is no lone defect's route. Such forms, and the hops whose proposed paths do so, were set aside. ", "r²SCAN": 1.06, "PBEsol": 1.15, "RPBE": 0.92}, {"member": "Ta", "note": "For Ta in place of Cu, with one Cu vacancy, at the boundary: in this narrow cell it can travel through its periodic image, by a closed row of displaced atoms or by leaving a part of itself behind, which is no lone defect's route. Such forms, and the hops whose proposed paths do so, were set aside. For Ta as an interstitial, or on a site beside an interstitial Cu atom, at the boundary: in its lowest form the two sides have sheared by 0.6 Å, which one defect couldn't do to a wide boundary, so its energy depends on the cell's coverage.", "r²SCAN": 1.35, "PBEsol": 1.46, "RPBE": 1.26}, {"member": "W", "note": "For W as an interstitial, or on a site beside an interstitial Cu atom, at the boundary: in this narrow cell it can travel through its periodic image, by a closed row of displaced atoms or by leaving a part of itself behind, which is no lone defect's route. Such forms, and the hops whose proposed paths do so, were set aside. ", "r²SCAN": 1.46, "PBEsol": 1.56, "RPBE": 1.27}, {"member": "Re", "note": "For Re in place of Cu, with one Cu vacancy, at the boundary: in this narrow cell it can travel through its periodic image, by a closed row of displaced atoms or by leaving a part of itself behind, which is no lone defect's route. Such forms, and the hops whose proposed paths do so, were set aside. ", "r²SCAN": 1.56, "PBEsol": 1.67, "RPBE": 1.41}, {"member": "Ir", "r²SCAN": 1.47, "PBEsol": 1.56, "RPBE": 1.29}, {"member": "Pt", "note": "For Pt in place of Cu, with one Cu vacancy, at the boundary: in this narrow cell it can travel through its periodic image, by a closed row of displaced atoms or by leaving a part of itself behind, which is no lone defect's route. Such forms, and the hops whose proposed paths do so, were set aside. For Pt as an interstitial, or on a site beside an interstitial Cu atom, at the boundary: in its lowest form the two sides have sheared by 0.6 Å, which one defect couldn't do to a wide boundary, so its energy depends on the cell's coverage.", "r²SCAN": 1.38, "PBEsol": 1.49, "RPBE": 1.2}, {"member": "Au", "note": "For Au as an interstitial, or on a site beside an interstitial Cu atom, at the boundary: in its lowest form the two sides have sheared by 0.6 Å, which one defect couldn't do to a wide boundary, so its energy depends on the cell's coverage.", "r²SCAN": 1.31, "PBEsol": 1.41, "RPBE": 1.11}, {"member": "Bi", "r²SCAN": 0.95, "PBEsol": 1.07, "RPBE": 0.82}], "agreement": {"margin": 0.05, "PBEsol against r²SCAN": {"on_each_member's_sign": {"agree": 38, "disagree": 0}, "on_each_pair's_order": {"agree": 573, "disagree": 4, "too_close_to_tell": 126}, "mean_difference": 0.0789, "mean_absolute_difference_as_percent_of_the_mean_size": 7.1, "mean_absolute_difference_in_changes_between_members_as_percent_of_their_mean_size": 15.3}, "RPBE against r²SCAN": {"on_each_member's_sign": {"agree": 38, "disagree": 0}, "on_each_pair's_order": {"agree": 573, "disagree": 0, "too_close_to_tell": 130}, "mean_difference": -0.154, "mean_absolute_difference_as_percent_of_the_mean_size": 13.7, "mean_absolute_difference_in_changes_between_members_as_percent_of_their_mean_size": 17.5}}}, {"quantity": "segregation energy of the lowest state, in eV (negative where it's bound)", "methods_and_checks": [{"for": ["H", "Li", "Be", "B", "C", "N", "O", "F", "Mg", "Al", "Si", "P", "S", "Cl", "Ti", "V", "Ni", "Zn", "Zr", "Nb", "Mo", "Ru", "Rh", "Pd", "Ag", "In", "Ta", "W", "Re", "Ir", "Pt", "Au", "Bi"], "about": "r²SCAN forms and saddles in the DFT code, from a learned potential's search, with the other methods as single points on those structures, scaled to their own lattices. They're at 0 K, with one defect in a small periodic cell. Each activation energy counts from the lowest state in its own cell, so a boundary that binds the mover can have a higher one than the crystal and still carry more. H, B, C, N and O were made to travel only as interstitials. This sort missed its lab check, of activation energies in metals. Differences between guests in one metal were off by 0.41 eV, or 148% of their measured size. Differences between metals' self-diffusion were off by 0.50 eV, or 54% of their measured size. Most guests' measurements are of the triple product, which includes segregation, and were compared with the route's top over the guest in the perfect crystal. The median of three of our higher-energy boundaries stood for a polycrystal. Each was taken in its easiest direction, though a real polycrystal needs the harder ones too."}, {"for": ["Cr", "Mn", "Fe", "Co"], "about": "r²SCAN forms and saddles in the DFT code, from a learned potential's search, with the other methods as single points on those structures, scaled to their own lattices. They're at 0 K, with one defect in a small periodic cell. Each activation energy counts from the lowest state in its own cell, so a boundary that binds the mover can have a higher one than the crystal and still carry more. H, B, C, N and O were made to travel only as interstitials. This sort missed its lab check, of activation energies in metals. Differences between guests in one metal were off by 0.41 eV, or 148% of their measured size. Differences between metals' self-diffusion were off by 0.50 eV, or 54% of their measured size. Most guests' measurements are of the triple product, which includes segregation, and were compared with the route's top over the guest in the perfect crystal. The median of three of our higher-energy boundaries stood for a polycrystal. Each was taken in its easiest direction, though a real polycrystal needs the harder ones too."}], "members": [{"member": "H", "r²SCAN": -0.07, "PBEsol": -0.07, "RPBE": -0.05}, {"member": "Li", "note": "For Li in place of Cu, with one Cu vacancy, at the boundary: in this narrow cell it can travel through its periodic image, by a closed row of displaced atoms or by leaving a part of itself behind, which is no lone defect's route. Such forms, and the hops whose proposed paths do so, were set aside. For Li as an interstitial, or on a site beside an interstitial Cu atom, at the boundary: at its highest point in either direction the two sides have sheared by 0.5 Å, which one defect couldn't do to a wide boundary, so that barrier may depend on the cell's width.", "r²SCAN": -0.17, "PBEsol": -0.15, "RPBE": -0.15}, {"member": "Be", "note": "For Be as an interstitial, or on a site beside an interstitial Cu atom, at the boundary: in this narrow cell it can travel through its periodic image, by a closed row of displaced atoms or by leaving a part of itself behind, which is no lone defect's route. Such forms, and the hops whose proposed paths do so, were set aside. For Be as an interstitial, or on a site beside an interstitial Cu atom, at the boundary: at its highest point along [1-10] the two sides have sheared by 0.7 Å, which one defect couldn't do to a wide boundary, so that barrier may depend on the cell's width.", "r²SCAN": -0.22, "PBEsol": -0.23, "RPBE": -0.22}, {"member": "B", "note": "For B as an interstitial, at the boundary: in this narrow cell it can travel through its periodic image, by a closed row of displaced atoms or by leaving a part of itself behind, which is no lone defect's route. Such forms, and the hops whose proposed paths do so, were set aside. ", "r²SCAN": -1.08, "PBEsol": -1.11, "RPBE": -0.88}, {"member": "C", "note": "For C as an interstitial, at the boundary: in this narrow cell it can travel through its periodic image, by a closed row of displaced atoms or by leaving a part of itself behind, which is no lone defect's route. Such forms, and the hops whose proposed paths do so, were set aside. ", "r²SCAN": -0.57, "PBEsol": -0.61, "RPBE": -0.39}, {"member": "N", "r²SCAN": -0.39, "PBEsol": -0.39, "RPBE": -0.29}, {"member": "O", "note": "For O as an interstitial, at the boundary: in this narrow cell it can travel through its periodic image, by a closed row of displaced atoms or by leaving a part of itself behind, which is no lone defect's route. Such forms, and the hops whose proposed paths do so, were set aside. ", "r²SCAN": -0.76, "PBEsol": -0.77, "RPBE": -0.66}, {"member": "F", "r²SCAN": -0.46, "PBEsol": -0.4, "RPBE": -0.38}, {"member": "Mg", "r²SCAN": -0.33, "PBEsol": -0.32, "RPBE": -0.28}, {"member": "Al", "r²SCAN": -0.09, "PBEsol": -0.11, "RPBE": -0.05}, {"member": "Si", "r²SCAN": -0.16, "PBEsol": -0.15, "RPBE": -0.16}, {"member": "P", "note": "For P in place of Cu, with one Cu vacancy, at the boundary: in this narrow cell it can travel through its periodic image, by a closed row of displaced atoms or by leaving a part of itself behind, which is no lone defect's route. Such forms, and the hops whose proposed paths do so, were set aside. For P as an interstitial, or on a site beside an interstitial Cu atom, at the boundary: in its lowest form the two sides have sheared by 0.5 Å, which one defect couldn't do to a wide boundary, so its energy depends on the cell's coverage.", "r²SCAN": -0.34, "PBEsol": -0.33, "RPBE": -0.3}, {"member": "S", "note": "For S in place of Cu, with one Cu vacancy, at the boundary: in this narrow cell it can travel through its periodic image, by a closed row of displaced atoms or by leaving a part of itself behind, which is no lone defect's route. Such forms, and the hops whose proposed paths do so, were set aside. ", "r²SCAN": -0.5, "PBEsol": -0.4, "RPBE": -0.39}, {"member": "Cl", "note": "For Cl on a site, at the boundary: in its lowest form the two sides have sheared by 0.5 Å, which one defect couldn't do to a wide boundary, so its energy depends on the cell's coverage. For Cl in place of Cu, with one Cu vacancy, at the boundary: its highest hop along [1-10] moves 5 atoms at once, by 7.0 Å in all, in a cell only 8.0 Å wide, so its barrier may depend on that width. For Cl as an interstitial, or on a site beside an interstitial Cu atom, at the boundary: at its highest point in either direction the two sides have sheared by 0.6 Å, which one defect couldn't do to a wide boundary, so that barrier may depend on the cell's width.", "r²SCAN": -0.64, "PBEsol": -0.5, "RPBE": -0.53}, {"member": "Ti", "r²SCAN": -0.19, "PBEsol": -0.2, "RPBE": -0.16}, {"member": "V", "r²SCAN": -0.16, "PBEsol": -0.13, "RPBE": -0.12}, {"member": "Cr", "r²SCAN": -0.18, "PBEsol": -0.11, "RPBE": -0.12}, {"member": "Mn", "r²SCAN": -0.15, "PBEsol": -0.09, "RPBE": -0.09}, {"member": "Fe", "note": "For Fe as an interstitial, or on a site beside an interstitial Cu atom, at the boundary: in its lowest form the two sides have sheared by 0.6 Å, which one defect couldn't do to a wide boundary, so its energy depends on the cell's coverage.", "r²SCAN": -0.06, "PBEsol": 0.01, "RPBE": 0.01}, {"member": "Co", "r²SCAN": 0.0, "PBEsol": 0.02, "RPBE": 0.01}, {"member": "Ni", "r²SCAN": -0.02, "PBEsol": -0.01, "RPBE": -0.02}, {"member": "Zn", "r²SCAN": -0.06, "PBEsol": -0.07, "RPBE": -0.06}, {"member": "Zr", "note": "For Zr in place of Cu, with one Cu vacancy, at the boundary: in this narrow cell it can travel through its periodic image, by a closed row of displaced atoms or by leaving a part of itself behind, which is no lone defect's route. Such forms, and the hops whose proposed paths do so, were set aside. ", "r²SCAN": -0.71, "PBEsol": -0.65, "RPBE": -0.56}, {"member": "Nb", "note": "For Nb in place of Cu, with one Cu vacancy, at the boundary: in this narrow cell it can travel through its periodic image, by a closed row of displaced atoms or by leaving a part of itself behind, which is no lone defect's route. Such forms, and the hops whose proposed paths do so, were set aside. ", "r²SCAN": -0.37, "PBEsol": -0.34, "RPBE": -0.26}, {"member": "Mo", "note": "For Mo in place of Cu, with one Cu vacancy, at the boundary: in this narrow cell it can travel through its periodic image, by a closed row of displaced atoms or by leaving a part of itself behind, which is no lone defect's route. Such forms, and the hops whose proposed paths do so, were set aside. ", "r²SCAN": -0.22, "PBEsol": -0.22, "RPBE": -0.15}, {"member": "Ru", "r²SCAN": -0.08, "PBEsol": -0.08, "RPBE": -0.04}, {"member": "Rh", "r²SCAN": -0.08, "PBEsol": -0.08, "RPBE": -0.04}, {"member": "Pd", "note": "For Pd as an interstitial, or on a site beside an interstitial Cu atom, at the boundary: in its lowest form the two sides have sheared by 0.6 Å, which one defect couldn't do to a wide boundary, so its energy depends on the cell's coverage.", "r²SCAN": -0.14, "PBEsol": -0.14, "RPBE": -0.1}, {"member": "Ag", "r²SCAN": -0.27, "PBEsol": -0.24, "RPBE": -0.22}, {"member": "In", "note": "For In as an interstitial, or on a site beside an interstitial Cu atom, at the boundary: in this narrow cell it can travel through its periodic image, by a closed row of displaced atoms or by leaving a part of itself behind, which is no lone defect's route. Such forms, and the hops whose proposed paths do so, were set aside. ", "r²SCAN": -0.37, "PBEsol": -0.36, "RPBE": -0.31}, {"member": "Ta", "note": "For Ta in place of Cu, with one Cu vacancy, at the boundary: in this narrow cell it can travel through its periodic image, by a closed row of displaced atoms or by leaving a part of itself behind, which is no lone defect's route. Such forms, and the hops whose proposed paths do so, were set aside. For Ta as an interstitial, or on a site beside an interstitial Cu atom, at the boundary: in its lowest form the two sides have sheared by 0.6 Å, which one defect couldn't do to a wide boundary, so its energy depends on the cell's coverage.", "r²SCAN": -0.29, "PBEsol": -0.3, "RPBE": -0.23}, {"member": "W", "note": "For W as an interstitial, or on a site beside an interstitial Cu atom, at the boundary: in this narrow cell it can travel through its periodic image, by a closed row of displaced atoms or by leaving a part of itself behind, which is no lone defect's route. Such forms, and the hops whose proposed paths do so, were set aside. ", "r²SCAN": -0.21, "PBEsol": -0.22, "RPBE": -0.15}, {"member": "Re", "note": "For Re in place of Cu, with one Cu vacancy, at the boundary: in this narrow cell it can travel through its periodic image, by a closed row of displaced atoms or by leaving a part of itself behind, which is no lone defect's route. Such forms, and the hops whose proposed paths do so, were set aside. ", "r²SCAN": -0.14, "PBEsol": -0.16, "RPBE": -0.08}, {"member": "Ir", "r²SCAN": -0.08, "PBEsol": -0.09, "RPBE": -0.03}, {"member": "Pt", "note": "For Pt in place of Cu, with one Cu vacancy, at the boundary: in this narrow cell it can travel through its periodic image, by a closed row of displaced atoms or by leaving a part of itself behind, which is no lone defect's route. Such forms, and the hops whose proposed paths do so, were set aside. For Pt as an interstitial, or on a site beside an interstitial Cu atom, at the boundary: in its lowest form the two sides have sheared by 0.6 Å, which one defect couldn't do to a wide boundary, so its energy depends on the cell's coverage.", "r²SCAN": -0.13, "PBEsol": -0.13, "RPBE": -0.08}, {"member": "Au", "note": "For Au as an interstitial, or on a site beside an interstitial Cu atom, at the boundary: in its lowest form the two sides have sheared by 0.6 Å, which one defect couldn't do to a wide boundary, so its energy depends on the cell's coverage.", "r²SCAN": -0.23, "PBEsol": -0.23, "RPBE": -0.18}, {"member": "Bi", "r²SCAN": -0.66, "PBEsol": -0.66, "RPBE": -0.58}], "agreement": {"margin": 0.05, "PBEsol against r²SCAN": {"on_each_member's_sign": {"agree": 34, "disagree": 0, "too_close_to_tell": 3}, "on_each_pair's_order": {"agree": 532, "disagree": 1, "too_close_to_tell": 133}, "mean_difference": 0.0151, "mean_absolute_difference_as_percent_of_the_mean_size": 8.7, "mean_absolute_difference_in_changes_between_members_as_percent_of_their_mean_size": 14.9}, "RPBE against r²SCAN": {"on_each_member's_sign": {"agree": 29, "disagree": 0, "too_close_to_tell": 8}, "on_each_pair's_order": {"agree": 525, "disagree": 0, "too_close_to_tell": 141}, "mean_difference": 0.0619, "mean_absolute_difference_as_percent_of_the_mean_size": 21.6, "mean_absolute_difference_in_changes_between_members_as_percent_of_their_mean_size": 19.3}}}, {"quantity": "activation energy in the easiest direction less the perfect crystal's, in eV", "methods_and_checks": [{"for": ["H", "Li", "Be", "B", "C", "N", "O", "F", "Mg", "Al", "Si", "P", "S", "Cl", "Ti", "V", "Ni", "Cu's own atoms", "Zn", "Zr", "Nb", "Mo", "Ru", "Rh", "Pd", "Ag", "In", "Ta", "W", "Re", "Ir", "Pt", "Au", "Bi"], "about": "r²SCAN forms and saddles in the DFT code, from a learned potential's search, with the other methods as single points on those structures, scaled to their own lattices. They're at 0 K, with one defect in a small periodic cell. Each activation energy counts from the lowest state in its own cell, so a boundary that binds the mover can have a higher one than the crystal and still carry more. H, B, C, N and O were made to travel only as interstitials. This sort missed its lab check, of activation energies in metals. Differences between guests in one metal were off by 0.41 eV, or 148% of their measured size. Differences between metals' self-diffusion were off by 0.50 eV, or 54% of their measured size. Most guests' measurements are of the triple product, which includes segregation, and were compared with the route's top over the guest in the perfect crystal. The median of three of our higher-energy boundaries stood for a polycrystal. Each was taken in its easiest direction, though a real polycrystal needs the harder ones too."}, {"for": ["Cr", "Mn", "Fe", "Co"], "about": "r²SCAN forms and saddles in the DFT code, from a learned potential's search, with the other methods as single points on those structures, scaled to their own lattices. They're at 0 K, with one defect in a small periodic cell. Each activation energy counts from the lowest state in its own cell, so a boundary that binds the mover can have a higher one than the crystal and still carry more. H, B, C, N and O were made to travel only as interstitials. This sort missed its lab check, of activation energies in metals. Differences between guests in one metal were off by 0.41 eV, or 148% of their measured size. Differences between metals' self-diffusion were off by 0.50 eV, or 54% of their measured size. Most guests' measurements are of the triple product, which includes segregation, and were compared with the route's top over the guest in the perfect crystal. The median of three of our higher-energy boundaries stood for a polycrystal. Each was taken in its easiest direction, though a real polycrystal needs the harder ones too."}], "members": [{"member": "H", "r²SCAN": -0.18, "PBEsol": -0.22, "RPBE": -0.16}, {"member": "Li", "note": "For Li in place of Cu, with one Cu vacancy, at the boundary: in this narrow cell it can travel through its periodic image, by a closed row of displaced atoms or by leaving a part of itself behind, which is no lone defect's route. Such forms, and the hops whose proposed paths do so, were set aside. For Li as an interstitial, or on a site beside an interstitial Cu atom, at the boundary: at its highest point in either direction the two sides have sheared by 0.5 Å, which one defect couldn't do to a wide boundary, so that barrier may depend on the cell's width.", "r²SCAN": -0.65, "PBEsol": -0.64, "RPBE": -0.58}, {"member": "Be", "note": "For Be as an interstitial, or on a site beside an interstitial Cu atom, at the boundary: in this narrow cell it can travel through its periodic image, by a closed row of displaced atoms or by leaving a part of itself behind, which is no lone defect's route. Such forms, and the hops whose proposed paths do so, were set aside. For Be as an interstitial, or on a site beside an interstitial Cu atom, at the boundary: at its highest point along [1-10] the two sides have sheared by 0.7 Å, which one defect couldn't do to a wide boundary, so that barrier may depend on the cell's width.", "r²SCAN": -0.67, "PBEsol": -0.75, "RPBE": -0.63}, {"member": "B", "note": "For B as an interstitial, at the boundary: in this narrow cell it can travel through its periodic image, by a closed row of displaced atoms or by leaving a part of itself behind, which is no lone defect's route. Such forms, and the hops whose proposed paths do so, were set aside. ", "r²SCAN": -0.31, "PBEsol": -0.31, "RPBE": -0.28}, {"member": "C", "note": "For C as an interstitial, at the boundary: in this narrow cell it can travel through its periodic image, by a closed row of displaced atoms or by leaving a part of itself behind, which is no lone defect's route. Such forms, and the hops whose proposed paths do so, were set aside. ", "r²SCAN": -0.61, "PBEsol": -0.6, "RPBE": -0.57}, {"member": "N", "r²SCAN": -0.74, "PBEsol": -0.74, "RPBE": -0.54}, {"member": "O", "note": "For O as an interstitial, at the boundary: in this narrow cell it can travel through its periodic image, by a closed row of displaced atoms or by leaving a part of itself behind, which is no lone defect's route. Such forms, and the hops whose proposed paths do so, were set aside. ", "r²SCAN": -0.28, "PBEsol": -0.29, "RPBE": -0.19}, {"member": "F", "r²SCAN": -0.92, "PBEsol": -1.0, "RPBE": -0.84}, {"member": "Mg", "r²SCAN": -0.65, "PBEsol": -0.66, "RPBE": -0.57}, {"member": "Al", "r²SCAN": -0.58, "PBEsol": -0.62, "RPBE": -0.55}, {"member": "Si", "r²SCAN": -0.54, "PBEsol": -0.52, "RPBE": -0.44}, {"member": "P", "note": "For P in place of Cu, with one Cu vacancy, at the boundary: in this narrow cell it can travel through its periodic image, by a closed row of displaced atoms or by leaving a part of itself behind, which is no lone defect's route. Such forms, and the hops whose proposed paths do so, were set aside. For P as an interstitial, or on a site beside an interstitial Cu atom, at the boundary: in its lowest form the two sides have sheared by 0.5 Å, which one defect couldn't do to a wide boundary, so its energy depends on the cell's coverage.", "r²SCAN": -0.42, "PBEsol": -0.46, "RPBE": -0.41}, {"member": "S", "note": "For S in place of Cu, with one Cu vacancy, at the boundary: in this narrow cell it can travel through its periodic image, by a closed row of displaced atoms or by leaving a part of itself behind, which is no lone defect's route. Such forms, and the hops whose proposed paths do so, were set aside. ", "r²SCAN": -0.57, "PBEsol": -0.7, "RPBE": -0.57}, {"member": "Cl", "note": "For Cl on a site, at the boundary: in its lowest form the two sides have sheared by 0.5 Å, which one defect couldn't do to a wide boundary, so its energy depends on the cell's coverage. For Cl in place of Cu, with one Cu vacancy, at the boundary: its highest hop along [1-10] moves 5 atoms at once, by 7.0 Å in all, in a cell only 8.0 Å wide, so its barrier may depend on that width. For Cl as an interstitial, or on a site beside an interstitial Cu atom, at the boundary: at its highest point in either direction the two sides have sheared by 0.6 Å, which one defect couldn't do to a wide boundary, so that barrier may depend on the cell's width.", "r²SCAN": -0.41, "PBEsol": -0.57, "RPBE": -0.37}, {"member": "Ti", "r²SCAN": -0.55, "PBEsol": -0.57, "RPBE": -0.48}, {"member": "V", "r²SCAN": -0.51, "PBEsol": -0.57, "RPBE": -0.46}, {"member": "Cr", "r²SCAN": -0.55, "PBEsol": -0.42, "RPBE": -0.41}, {"member": "Mn", "r²SCAN": -0.55, "PBEsol": -0.61, "RPBE": -0.51}, {"member": "Fe", "note": "For Fe as an interstitial, or on a site beside an interstitial Cu atom, at the boundary: in its lowest form the two sides have sheared by 0.6 Å, which one defect couldn't do to a wide boundary, so its energy depends on the cell's coverage.", "r²SCAN": -0.63, "PBEsol": -0.8, "RPBE": -0.67}, {"member": "Co", "r²SCAN": -0.69, "PBEsol": -0.89, "RPBE": -0.7}, {"member": "Ni", "r²SCAN": -0.88, "PBEsol": -0.9, "RPBE": -0.76}, {"member": "Cu's own atoms", "r²SCAN": -0.8, "PBEsol": -0.81, "RPBE": -0.7}, {"member": "Zn", "r²SCAN": -0.68, "PBEsol": -0.71, "RPBE": -0.61}, {"member": "Zr", "note": "For Zr in place of Cu, with one Cu vacancy, at the boundary: in this narrow cell it can travel through its periodic image, by a closed row of displaced atoms or by leaving a part of itself behind, which is no lone defect's route. Such forms, and the hops whose proposed paths do so, were set aside. ", "r²SCAN": -0.43, "PBEsol": -0.48, "RPBE": -0.41}, {"member": "Nb", "note": "For Nb in place of Cu, with one Cu vacancy, at the boundary: in this narrow cell it can travel through its periodic image, by a closed row of displaced atoms or by leaving a part of itself behind, which is no lone defect's route. Such forms, and the hops whose proposed paths do so, were set aside. ", "r²SCAN": -0.39, "PBEsol": -0.44, "RPBE": -0.43}, {"member": "Mo", "note": "For Mo in place of Cu, with one Cu vacancy, at the boundary: in this narrow cell it can travel through its periodic image, by a closed row of displaced atoms or by leaving a part of itself behind, which is no lone defect's route. Such forms, and the hops whose proposed paths do so, were set aside. ", "r²SCAN": -0.57, "PBEsol": -0.67, "RPBE": -0.62}, {"member": "Ru", "r²SCAN": -0.92, "PBEsol": -1.0, "RPBE": -0.93}, {"member": "Rh", "r²SCAN": -0.95, "PBEsol": -0.95, "RPBE": -0.86}, {"member": "Pd", "note": "For Pd as an interstitial, or on a site beside an interstitial Cu atom, at the boundary: in its lowest form the two sides have sheared by 0.6 Å, which one defect couldn't do to a wide boundary, so its energy depends on the cell's coverage.", "r²SCAN": -0.72, "PBEsol": -0.75, "RPBE": -0.68}, {"member": "Ag", "r²SCAN": -0.55, "PBEsol": -0.5, "RPBE": -0.49}, {"member": "In", "note": "For In as an interstitial, or on a site beside an interstitial Cu atom, at the boundary: in this narrow cell it can travel through its periodic image, by a closed row of displaced atoms or by leaving a part of itself behind, which is no lone defect's route. Such forms, and the hops whose proposed paths do so, were set aside. ", "r²SCAN": -0.63, "PBEsol": -0.64, "RPBE": -0.55}, {"member": "Ta", "note": "For Ta in place of Cu, with one Cu vacancy, at the boundary: in this narrow cell it can travel through its periodic image, by a closed row of displaced atoms or by leaving a part of itself behind, which is no lone defect's route. Such forms, and the hops whose proposed paths do so, were set aside. For Ta as an interstitial, or on a site beside an interstitial Cu atom, at the boundary: in its lowest form the two sides have sheared by 0.6 Å, which one defect couldn't do to a wide boundary, so its energy depends on the cell's coverage.", "r²SCAN": -0.53, "PBEsol": -0.51, "RPBE": -0.5}, {"member": "W", "note": "For W as an interstitial, or on a site beside an interstitial Cu atom, at the boundary: in this narrow cell it can travel through its periodic image, by a closed row of displaced atoms or by leaving a part of itself behind, which is no lone defect's route. Such forms, and the hops whose proposed paths do so, were set aside. ", "r²SCAN": -0.81, "PBEsol": -0.8, "RPBE": -0.84}, {"member": "Re", "note": "For Re in place of Cu, with one Cu vacancy, at the boundary: in this narrow cell it can travel through its periodic image, by a closed row of displaced atoms or by leaving a part of itself behind, which is no lone defect's route. Such forms, and the hops whose proposed paths do so, were set aside. ", "r²SCAN": -0.94, "PBEsol": -0.96, "RPBE": -0.92}, {"member": "Ir", "r²SCAN": -1.17, "PBEsol": -1.17, "RPBE": -1.06}, {"member": "Pt", "note": "For Pt in place of Cu, with one Cu vacancy, at the boundary: in this narrow cell it can travel through its periodic image, by a closed row of displaced atoms or by leaving a part of itself behind, which is no lone defect's route. Such forms, and the hops whose proposed paths do so, were set aside. For Pt as an interstitial, or on a site beside an interstitial Cu atom, at the boundary: in its lowest form the two sides have sheared by 0.6 Å, which one defect couldn't do to a wide boundary, so its energy depends on the cell's coverage.", "r²SCAN": -0.93, "PBEsol": -0.93, "RPBE": -0.85}, {"member": "Au", "note": "For Au as an interstitial, or on a site beside an interstitial Cu atom, at the boundary: in its lowest form the two sides have sheared by 0.6 Å, which one defect couldn't do to a wide boundary, so its energy depends on the cell's coverage.", "r²SCAN": -0.49, "PBEsol": -0.52, "RPBE": -0.46}, {"member": "Bi", "r²SCAN": -0.51, "PBEsol": -0.49, "RPBE": -0.44}], "agreement": {"margin": 0.05, "PBEsol against r²SCAN": {"on_each_member's_sign": {"agree": 38, "disagree": 0}, "on_each_pair's_order": {"agree": 537, "disagree": 11, "too_close_to_tell": 155}, "mean_difference": -0.0332, "mean_absolute_difference_as_percent_of_the_mean_size": 7.5, "mean_absolute_difference_in_changes_between_members_as_percent_of_their_mean_size": 27.9}, "RPBE against r²SCAN": {"on_each_member's_sign": {"agree": 38, "disagree": 0}, "on_each_pair's_order": {"agree": 537, "disagree": 6, "too_close_to_tell": 160}, "mean_difference": 0.0492, "mean_absolute_difference_as_percent_of_the_mean_size": 9.3, "mean_absolute_difference_in_changes_between_members_as_percent_of_their_mean_size": 24.9}}}, {"quantity": "activation energy of that mover's dilute flux in the easiest direction less the perfect crystal's, in eV (with the segregation energy counted)", "methods_and_checks": [{"for": ["H", "Li", "Be", "B", "C", "N", "O", "F", "Mg", "Al", "Si", "P", "S", "Cl", "Ti", "V", "Ni", "Zn", "Zr", "Nb", "Mo", "Ru", "Rh", "Pd", "Ag", "In", "Ta", "W", "Re", "Ir", "Pt", "Au", "Bi"], "about": "r²SCAN forms and saddles in the DFT code, from a learned potential's search, with the other methods as single points on those structures, scaled to their own lattices. They're at 0 K, with one defect in a small periodic cell. Each activation energy counts from the lowest state in its own cell, so a boundary that binds the mover can have a higher one than the crystal and still carry more. H, B, C, N and O were made to travel only as interstitials. This sort missed its lab check, of activation energies in metals. Differences between guests in one metal were off by 0.41 eV, or 148% of their measured size. Differences between metals' self-diffusion were off by 0.50 eV, or 54% of their measured size. Most guests' measurements are of the triple product, which includes segregation, and were compared with the route's top over the guest in the perfect crystal. The median of three of our higher-energy boundaries stood for a polycrystal. Each was taken in its easiest direction, though a real polycrystal needs the harder ones too."}, {"for": ["Cr", "Mn", "Fe", "Co"], "about": "r²SCAN forms and saddles in the DFT code, from a learned potential's search, with the other methods as single points on those structures, scaled to their own lattices. They're at 0 K, with one defect in a small periodic cell. Each activation energy counts from the lowest state in its own cell, so a boundary that binds the mover can have a higher one than the crystal and still carry more. H, B, C, N and O were made to travel only as interstitials. This sort missed its lab check, of activation energies in metals. Differences between guests in one metal were off by 0.41 eV, or 148% of their measured size. Differences between metals' self-diffusion were off by 0.50 eV, or 54% of their measured size. Most guests' measurements are of the triple product, which includes segregation, and were compared with the route's top over the guest in the perfect crystal. The median of three of our higher-energy boundaries stood for a polycrystal. Each was taken in its easiest direction, though a real polycrystal needs the harder ones too."}], "members": [{"member": "H", "r²SCAN": -0.25, "PBEsol": -0.29, "RPBE": -0.21}, {"member": "Li", "note": "For Li in place of Cu, with one Cu vacancy, at the boundary: in this narrow cell it can travel through its periodic image, by a closed row of displaced atoms or by leaving a part of itself behind, which is no lone defect's route. Such forms, and the hops whose proposed paths do so, were set aside. For Li as an interstitial, or on a site beside an interstitial Cu atom, at the boundary: at its highest point in either direction the two sides have sheared by 0.5 Å, which one defect couldn't do to a wide boundary, so that barrier may depend on the cell's width.", "r²SCAN": -0.82, "PBEsol": -0.79, "RPBE": -0.72}, {"member": "Be", "note": "For Be as an interstitial, or on a site beside an interstitial Cu atom, at the boundary: in this narrow cell it can travel through its periodic image, by a closed row of displaced atoms or by leaving a part of itself behind, which is no lone defect's route. Such forms, and the hops whose proposed paths do so, were set aside. For Be as an interstitial, or on a site beside an interstitial Cu atom, at the boundary: at its highest point along [1-10] the two sides have sheared by 0.7 Å, which one defect couldn't do to a wide boundary, so that barrier may depend on the cell's width.", "r²SCAN": -0.89, "PBEsol": -0.99, "RPBE": -0.85}, {"member": "B", "note": "For B as an interstitial, at the boundary: in this narrow cell it can travel through its periodic image, by a closed row of displaced atoms or by leaving a part of itself behind, which is no lone defect's route. Such forms, and the hops whose proposed paths do so, were set aside. ", "r²SCAN": -1.39, "PBEsol": -1.42, "RPBE": -1.16}, {"member": "C", "note": "For C as an interstitial, at the boundary: in this narrow cell it can travel through its periodic image, by a closed row of displaced atoms or by leaving a part of itself behind, which is no lone defect's route. Such forms, and the hops whose proposed paths do so, were set aside. ", "r²SCAN": -1.19, "PBEsol": -1.21, "RPBE": -0.97}, {"member": "N", "r²SCAN": -1.12, "PBEsol": -1.12, "RPBE": -0.83}, {"member": "O", "note": "For O as an interstitial, at the boundary: in this narrow cell it can travel through its periodic image, by a closed row of displaced atoms or by leaving a part of itself behind, which is no lone defect's route. Such forms, and the hops whose proposed paths do so, were set aside. ", "r²SCAN": -1.04, "PBEsol": -1.05, "RPBE": -0.85}, {"member": "F", "r²SCAN": -1.38, "PBEsol": -1.4, "RPBE": -1.22}, {"member": "Mg", "r²SCAN": -0.98, "PBEsol": -0.98, "RPBE": -0.85}, {"member": "Al", "r²SCAN": -0.67, "PBEsol": -0.73, "RPBE": -0.6}, {"member": "Si", "r²SCAN": -0.69, "PBEsol": -0.67, "RPBE": -0.59}, {"member": "P", "note": "For P in place of Cu, with one Cu vacancy, at the boundary: in this narrow cell it can travel through its periodic image, by a closed row of displaced atoms or by leaving a part of itself behind, which is no lone defect's route. Such forms, and the hops whose proposed paths do so, were set aside. For P as an interstitial, or on a site beside an interstitial Cu atom, at the boundary: in its lowest form the two sides have sheared by 0.5 Å, which one defect couldn't do to a wide boundary, so its energy depends on the cell's coverage.", "r²SCAN": -0.76, "PBEsol": -0.79, "RPBE": -0.71}, {"member": "S", "note": "For S in place of Cu, with one Cu vacancy, at the boundary: in this narrow cell it can travel through its periodic image, by a closed row of displaced atoms or by leaving a part of itself behind, which is no lone defect's route. Such forms, and the hops whose proposed paths do so, were set aside. ", "r²SCAN": -1.07, "PBEsol": -1.11, "RPBE": -0.96}, {"member": "Cl", "note": "For Cl on a site, at the boundary: in its lowest form the two sides have sheared by 0.5 Å, which one defect couldn't do to a wide boundary, so its energy depends on the cell's coverage. For Cl in place of Cu, with one Cu vacancy, at the boundary: its highest hop along [1-10] moves 5 atoms at once, by 7.0 Å in all, in a cell only 8.0 Å wide, so its barrier may depend on that width. For Cl as an interstitial, or on a site beside an interstitial Cu atom, at the boundary: at its highest point in either direction the two sides have sheared by 0.6 Å, which one defect couldn't do to a wide boundary, so that barrier may depend on the cell's width.", "r²SCAN": -1.06, "PBEsol": -1.07, "RPBE": -0.9}, {"member": "Ti", "r²SCAN": -0.74, "PBEsol": -0.76, "RPBE": -0.64}, {"member": "V", "r²SCAN": -0.67, "PBEsol": -0.69, "RPBE": -0.58}, {"member": "Cr", "r²SCAN": -0.73, "PBEsol": -0.54, "RPBE": -0.53}, {"member": "Mn", "r²SCAN": -0.7, "PBEsol": -0.7, "RPBE": -0.6}, {"member": "Fe", "note": "For Fe as an interstitial, or on a site beside an interstitial Cu atom, at the boundary: in its lowest form the two sides have sheared by 0.6 Å, which one defect couldn't do to a wide boundary, so its energy depends on the cell's coverage.", "r²SCAN": -0.69, "PBEsol": -0.79, "RPBE": -0.67}, {"member": "Co", "r²SCAN": -0.69, "PBEsol": -0.87, "RPBE": -0.7}, {"member": "Ni", "r²SCAN": -0.9, "PBEsol": -0.91, "RPBE": -0.78}, {"member": "Zn", "r²SCAN": -0.74, "PBEsol": -0.78, "RPBE": -0.66}, {"member": "Zr", "note": "For Zr in place of Cu, with one Cu vacancy, at the boundary: in this narrow cell it can travel through its periodic image, by a closed row of displaced atoms or by leaving a part of itself behind, which is no lone defect's route. Such forms, and the hops whose proposed paths do so, were set aside. ", "r²SCAN": -1.14, "PBEsol": -1.13, "RPBE": -0.98}, {"member": "Nb", "note": "For Nb in place of Cu, with one Cu vacancy, at the boundary: in this narrow cell it can travel through its periodic image, by a closed row of displaced atoms or by leaving a part of itself behind, which is no lone defect's route. Such forms, and the hops whose proposed paths do so, were set aside. ", "r²SCAN": -0.76, "PBEsol": -0.78, "RPBE": -0.68}, {"member": "Mo", "note": "For Mo in place of Cu, with one Cu vacancy, at the boundary: in this narrow cell it can travel through its periodic image, by a closed row of displaced atoms or by leaving a part of itself behind, which is no lone defect's route. Such forms, and the hops whose proposed paths do so, were set aside. ", "r²SCAN": -0.79, "PBEsol": -0.89, "RPBE": -0.77}, {"member": "Ru", "r²SCAN": -1.0, "PBEsol": -1.08, "RPBE": -0.97}, {"member": "Rh", "r²SCAN": -1.03, "PBEsol": -1.03, "RPBE": -0.9}, {"member": "Pd", "note": "For Pd as an interstitial, or on a site beside an interstitial Cu atom, at the boundary: in its lowest form the two sides have sheared by 0.6 Å, which one defect couldn't do to a wide boundary, so its energy depends on the cell's coverage.", "r²SCAN": -0.86, "PBEsol": -0.89, "RPBE": -0.78}, {"member": "Ag", "r²SCAN": -0.82, "PBEsol": -0.74, "RPBE": -0.71}, {"member": "In", "note": "For In as an interstitial, or on a site beside an interstitial Cu atom, at the boundary: in this narrow cell it can travel through its periodic image, by a closed row of displaced atoms or by leaving a part of itself behind, which is no lone defect's route. Such forms, and the hops whose proposed paths do so, were set aside. ", "r²SCAN": -1.0, "PBEsol": -1.01, "RPBE": -0.86}, {"member": "Ta", "note": "For Ta in place of Cu, with one Cu vacancy, at the boundary: in this narrow cell it can travel through its periodic image, by a closed row of displaced atoms or by leaving a part of itself behind, which is no lone defect's route. Such forms, and the hops whose proposed paths do so, were set aside. For Ta as an interstitial, or on a site beside an interstitial Cu atom, at the boundary: in its lowest form the two sides have sheared by 0.6 Å, which one defect couldn't do to a wide boundary, so its energy depends on the cell's coverage.", "r²SCAN": -0.82, "PBEsol": -0.82, "RPBE": -0.73}, {"member": "W", "note": "For W as an interstitial, or on a site beside an interstitial Cu atom, at the boundary: in this narrow cell it can travel through its periodic image, by a closed row of displaced atoms or by leaving a part of itself behind, which is no lone defect's route. Such forms, and the hops whose proposed paths do so, were set aside. ", "r²SCAN": -1.02, "PBEsol": -1.02, "RPBE": -0.98}, {"member": "Re", "note": "For Re in place of Cu, with one Cu vacancy, at the boundary: in this narrow cell it can travel through its periodic image, by a closed row of displaced atoms or by leaving a part of itself behind, which is no lone defect's route. Such forms, and the hops whose proposed paths do so, were set aside. ", "r²SCAN": -1.09, "PBEsol": -1.12, "RPBE": -1.0}, {"member": "Ir", "r²SCAN": -1.25, "PBEsol": -1.26, "RPBE": -1.09}, {"member": "Pt", "note": "For Pt in place of Cu, with one Cu vacancy, at the boundary: in this narrow cell it can travel through its periodic image, by a closed row of displaced atoms or by leaving a part of itself behind, which is no lone defect's route. Such forms, and the hops whose proposed paths do so, were set aside. For Pt as an interstitial, or on a site beside an interstitial Cu atom, at the boundary: in its lowest form the two sides have sheared by 0.6 Å, which one defect couldn't do to a wide boundary, so its energy depends on the cell's coverage.", "r²SCAN": -1.07, "PBEsol": -1.07, "RPBE": -0.93}, {"member": "Au", "note": "For Au as an interstitial, or on a site beside an interstitial Cu atom, at the boundary: in its lowest form the two sides have sheared by 0.6 Å, which one defect couldn't do to a wide boundary, so its energy depends on the cell's coverage.", "r²SCAN": -0.72, "PBEsol": -0.75, "RPBE": -0.64}, {"member": "Bi", "r²SCAN": -1.18, "PBEsol": -1.16, "RPBE": -1.02}], "agreement": {"margin": 0.05, "PBEsol against r²SCAN": {"on_each_member's_sign": {"agree": 37, "disagree": 0}, "on_each_pair's_order": {"agree": 511, "disagree": 6, "too_close_to_tell": 149}, "mean_difference": -0.0186, "mean_absolute_difference_as_percent_of_the_mean_size": 4.1, "mean_absolute_difference_in_changes_between_members_as_percent_of_their_mean_size": 21.2}, "RPBE against r²SCAN": {"on_each_member's_sign": {"agree": 37, "disagree": 0}, "on_each_pair's_order": {"agree": 506, "disagree": 6, "too_close_to_tell": 154}, "mean_difference": 0.111, "mean_absolute_difference_as_percent_of_the_mean_size": 12.2, "mean_absolute_difference_in_changes_between_members_as_percent_of_their_mean_size": 28.0}}}]}